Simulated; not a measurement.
{"material": "amorphous Si₄₅Ta₃₈Al₁₇ oxynitride with 38% N", "family": "silicate, aluminate and oxynitride glasses", "design": {"Al": 17, "Mg": 0, "Sr": 0, "La": 0, "Y": 0, "Sc": 0, "Ta": 38, "Ti": 0, "nitrogen": 38}, "nominal_atomic_percent": {"Si": 16.25, "Ta": 13.72, "Al": 6.14, "O": 39.61, "N": 24.28}, "method": "One small cell of this glass, which a learned potential quenched from the melt. r²SCAN in the DFT code relaxed the atoms without spin, in a cell whose volume the potential had set, and HSE06 was run on the result. A gap lies between a cell's highest filled and lowest empty levels at Γ, so tail and defect states count. The formation energy is from the elements' crystals and O₂ and N₂ molecules, with no correction. The quench is many orders of magnitude faster than any real melt's, and the glass has no hydrogen or pores, so a deposited film may be denser or lighter. This composition may crystallise, unmix or lose nitrogen when it is really melted.", "check_against_measurements": "None of these values has been checked against measurements.", "atoms_in_the_cell": {"Al": 5, "N": 20, "O": 31, "Si": 13, "Ta": 11}, "shows_crystalline_order": false, "formation_energy_ev_per_atom": -2.107, "r2scan_gap_ev": 2.96, "hse06_gap_ev": 3.813, "relaxation": {"converged": true, "steps": 8, "energy_change_ev": -0.508, "largest_force_left_ev_per_angstrom": 0.028}, "structure_from_the_learned_potential": {"cubic_cell_side_angstrom": 10.294, "positions_angstrom": {"Al": [[0.919, 5.879, 7.544], [6.768, 0.14, 9.31], [1.616, 8.693, 8.249], [7.421, 8.93, 4.98], [10.106, 2.77, 7.992]], "N": [[3.346, 1.804, 9.958], [5.268, 0.396, 8.297], [3.029, 7.102, 1.204], [0.656, 0.759, 4.285], [10.123, 9.418, 8.306], [1.123, 7.034, 9.144], [9.782, 8.714, 1.338], [2.299, 10.242, 1.664], [2.33, 8.946, 6.431], [7.662, 9.061, 10.095], [3.577, 7.352, 4.2], [6.064, 2.475, 6.458], [9.652, 0.939, 1.562], [10.118, 1.522, 6.605], [8.572, 3.557, 8.655], [7.259, 7.056, 5.369], [6.345, 5.22, 7.398], [5.206, 4.904, 4.9], [2.666, 1.458, 7.465], [9.437, 5.965, 6.938]], "O": [[4.68, 7.192, 6.487], [8.557, 6.543, 9.612], [2.163, 6.34, 6.446], [3.999, 3.887, 7.748], [2.504, 4.781, 9.921], [6.216, 9.983, 5.739], [7.74, 0.564, 7.764], [9.983, 6.236, 4.394], [3.47, 0.757, 4.717], [6.763, 3.657, 2.723], [0.554, 2.208, 9.508], [1.533, 2.528, 1.541], [9.282, 3.428, 0.999], [8.506, 5.571, 2.521], [7.182, 1.226, 0.415], [3.949, 1.898, 2.346], [8.03, 4.519, 5.165], [0.707, 5.716, 1.304], [1.405, 8.426, 3.333], [6.952, 4.86, 0.491], [1.044, 4.053, 7.745], [8.294, 1.961, 4.629], [0.057, 3.392, 4.076], [2.251, 4.97, 3.342], [8.888, 9.428, 5.828], [6.014, 3.077, 9.103], [5.611, 5.988, 2.364], [7.643, 9.368, 3.218], [2.87, 9.521, 9.111], [5.872, 1.571, 3.917], [4.684, 9.644, 2.826]], "Si": [[5.61, 3.654, 7.626], [4.531, 0.852, 3.463], [8.669, 6.031, 5.382], [7.003, 5.157, 2.111], [6.176, 0.796, 6.886], [9.246, 0.016, 7.107], [5.862, 6.155, 5.973], [3.159, 7.491, 5.895], [2.827, 1.525, 1.253], [1.897, 6.204, 0.251], [3.605, 0.599, 8.702], [0.1, 2.265, 0.808], [9.89, 1.981, 4.852]], "Ta": [[6.737, 3.144, 4.629], [3.143, 8.438, 2.493], [0.139, 5.031, 3.015], [8.176, 9.921, 1.527], [4.035, 5.626, 3.498], [7.539, 3.144, 10.274], [2.591, 3.228, 8.769], [0.647, 10.006, 2.576], [2.028, 0.489, 5.891], [8.135, 5.392, 8.205], [9.465, 8.213, 9.801]]}}, "structure_relaxed_by_dft": {"cubic_cell_side_angstrom": 10.294, "positions_angstrom": {"Al": [[0.939, 5.873, 7.526], [6.771, 0.157, 9.303], [1.621, 8.712, 8.301], [7.465, 8.912, 5.014], [10.112, 2.771, 8.027]], "N": [[3.344, 1.822, 9.976], [5.269, 0.403, 8.302], [3.013, 7.111, 1.184], [0.786, 0.771, 4.33], [10.12, 9.417, 8.345], [1.146, 7.02, 9.114], [9.728, 8.727, 1.338], [2.223, 10.28, 1.671], [2.339, 8.959, 6.462], [7.668, 9.099, 10.086], [3.57, 7.403, 4.169], [6.092, 2.456, 6.409], [9.593, 0.966, 1.713], [10.132, 1.536, 6.618], [8.573, 3.596, 8.631], [7.267, 7.048, 5.386], [6.34, 5.23, 7.356], [5.041, 5.071, 4.937], [2.686, 1.48, 7.484], [9.434, 5.906, 6.911]], "O": [[4.684, 7.293, 6.519], [8.525, 6.545, 9.583], [2.176, 6.335, 6.41], [4.022, 3.91, 7.711], [2.511, 4.769, 9.95], [6.252, 9.956, 5.763], [7.751, 0.568, 7.77], [9.995, 6.244, 4.41], [3.567, 0.632, 4.703], [6.702, 3.679, 2.79], [0.461, 2.097, 9.532], [1.471, 2.573, 1.528], [9.192, 3.356, 0.963], [8.522, 5.526, 2.541], [7.165, 1.25, 0.408], [3.878, 1.943, 2.395], [7.985, 4.48, 5.117], [0.674, 5.724, 1.286], [1.343, 8.376, 3.236], [6.916, 4.804, 0.535], [1.072, 4.039, 7.792], [8.388, 1.822, 4.556], [0.048, 3.409, 4.123], [2.16, 5.012, 3.355], [8.93, 9.422, 5.852], [6.026, 3.078, 9.036], [5.639, 6.013, 2.386], [7.675, 9.338, 3.269], [2.883, 9.535, 9.166], [5.91, 1.493, 3.825], [4.677, 9.685, 2.621]], "Si": [[5.636, 3.658, 7.557], [4.543, 0.821, 3.388], [8.644, 5.988, 5.344], [7.015, 5.158, 2.157], [6.185, 0.78, 6.891], [9.28, 0.017, 7.128], [5.825, 6.222, 5.987], [3.166, 7.509, 5.899], [2.774, 1.581, 1.273], [1.864, 6.214, 0.238], [3.606, 0.6, 8.713], [0.038, 2.221, 0.821], [9.989, 1.962, 4.866]], "Ta": [[6.898, 2.961, 4.572], [3.113, 8.448, 2.452], [0.248, 5.054, 3.057], [8.172, 9.928, 1.569], [4.047, 5.677, 3.485], [7.505, 3.146, 10.246], [2.659, 3.265, 8.776], [0.642, 10.021, 2.638], [2.129, 0.487, 5.901], [8.124, 5.404, 8.171], [9.383, 8.238, 9.814]]}}, "run_times": ["a learned potential's quench at 7 K/ps in LAMMPS, 4 melts to a run, 4 runs (399 to 404 atoms): 5,320 to 5,414 s each on 4 vCPUs (AMD EPYC).", "a learned potential's quench of 6 small cells in LAMMPS (80 atoms): 289 s on 4 vCPUs (AMD EPYC).", "r²SCAN relaxation, 6 runs (78 to 83 atoms): 25 to 64 s each on 16 vCPUs (AMD EPYC, Intel Xeon).", "r²SCAN single point, 6 runs (78 to 83 atoms): 7 to 21 s each on 16 vCPUs (AMD EPYC, Intel Xeon).", "HSE06 single point, 6 runs (78 to 83 atoms): 14 to 37 s each on 16 vCPUs (AMD EPYC, Intel Xeon)."]}